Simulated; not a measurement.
{"material": "P-62m TaN(11-20) on C2/m SrBi₂O₄(100)", "family": "metals on semiconductors and insulators", "design": {"substrate": "SrBi2O4", "film": "TaN", "fit": 1}, "method": "One abrupt interface between two stoichiometric slabs in vacuum, at 0 K, with the film strained to the substrate. Indices are on the axes of each space group's standard setting. Each crystal was relaxed beforehand in r²SCAN+rVV10 in VASP. The learned potential PET-MAD ranked its faces and endings, and with D3 chose the arrangement, and but for magnetic metals and some other magnets set the film's thinning and inner displacements and each slab's far face, which DFT holds as they are. r²SCAN+rVV10 in our DFT code (PAW, 480 eV, dipole correction) relaxed up to 6 Å on each side of the interface, and the same atoms of each slab alone, for up to three pairs of endings. The values are those of the pair with the highest work of separation less the cost of its two cuts, which is the potential's less what the bare slabs gain in DFT. That pair's bare film is then compared, by its shape, with a table, made once beforehand, of the substrates that this library's calculations relaxed for the same cut of its face. Here the most like of them lies clearly above the lowest in a cell that tiles this one, of those with no more paired anions. So the film is also started from that lowest slab, strained to fit, and relaxed and run in the same way as the search's. It ends 0.27 J/m² lower, so the work of separation, the film's bare levels and the dipole are that film's. Band edges are those of the unstrained bulk crystals in HSE06, plus any spin–orbit shift, lined up by the atoms' potentials in each slab's middle, and followed to the interface along any field there. The spin–orbit shifts of SrBi₂O₄ are HSE06's own, on that build. They're how far the whole zone's edges move, against the mean potential, when the coupling is turned on.", "check_against_measurements": {"summary": "The barriers were compared with published measurements on 249 pairs, whatever face was measured and with a pair's two barriers related by its measured gap, and were 0.45 eV off for electrons and 0.53 for holes (root mean square), with the largest misses on wide gaps. Their differences between two substrates under one metal beat predicting none, though for electrons only narrowly without the gaps of over 5 eV, but those between two metals on one substrate didn't: they were 0.44 eV off against 0.38, though 70% of those measured at 0.2 eV or more had the right sign. The works were compared with those of 62 pairs, mostly from liquid drops on ceramics or glass and then raised by 28% (the median by which the solid metals' calculated surface energies exceed their liquids' measured surface tensions), and were 0.76 J/m² too high on average, most of all on nitrides, SiC and diamond, and their differences were worse than predicting none (1.04 against 0.54 J/m²). The dipole is unchecked. Where two metals' barriers were calculated to differ by 0.65 eV or more, the measured difference was typically a third of that, so a ranking of metals is the calculation's, and may not hold in real contacts. The 25 electron barriers that were calculated at 0.6 eV or less, with 1.5 eV or more for holes, were 0.5 eV too low on average. About a fifth of the library was added after this comparison: most of its magnets, ordered alloys and semimetals, every crystal of over 24 atoms, and those with Pr, Nd or a noble gas. Eleven electron barriers with those metals, seven of them Cr's, were then 0.77 eV off, or 0.43 without Cr on BN, which was 2.2 eV too low. Three more were stopped unfinished.", "properties": {"electron barrier": {"bar": "missed, with an error in a change of substrate of 0.63 eV, against a bar of 0.40 and 1.31 for predicting no change", "least_change_taken_as_resolved": "0.65 eV"}, "hole barrier": {"bar": "missed, with an error in a change of substrate of 0.80 eV, against a bar of 0.40 and 1.71 for predicting no change", "least_change_taken_as_resolved": "0.8 eV"}}, "failed": {"a barrier's change between two metals on one substrate": "an error of 0.44 eV, against a bar of 0.40 and 0.38 for predicting no change", "work of separation": "an error in a change of 1.04 J/m², against a bar of 0.45 and 0.54 for predicting no change"}}, "known_limit": "Against measurements of liquid metals on crystals with a gap, this method's works of separation did worse than predicting no change. They are those of ideal, clean faces, and can be many times the measured ones, above all on diamond, SiC and nitrides. Our DFT code often warns that a k-mesh, which is shifted off Γ, lacks the crystal's symmetry. For 107 bulk crystals with that warning, the HSE06 gaps were within 0.1 eV of VASP's. Its effect on the slabs is untested.", "warnings": ["Nothing tests how far the two crystals would react in time, or whether this interface could be grown. Other faces, endings or oxygen contents can give very different values."], "caution": "Some of these results are doubtful; see the notes after them.", "substrate": {"formula": "SrBi2O4", "space_group": "C2/m", "lattice_lengths_A": [19.207, 4.337, 6.036], "face": "(100)", "cells_in_the_ending": 1, "outer_planes_before_relaxing": "BiO₂, Bi at 0.4 Å, O at 1.9 Å, O at 2.5 Å", "on_the_relaxed_bare_face": "each element's outermost atom lies at a depth of 0.0 Å for Bi, 0.3 Å for O and 3.1 Å for Sr", "hse06_gap_eV": 3.5, "r2scan_rvv10_gap_without_spin_orbit_coupling_eV": 2.99, "spin_orbit_coupling_included": true, "bare_ionisation_energy_eV": 5.38, "bare_electron_affinity_eV": 1.88}, "film": {"formula": "TaN", "space_group": "P-62m", "lattice_lengths_A": [5.193, 5.193, 2.905], "face": "(11-20)", "cells_in_the_ending": 1, "outer_planes_before_relaxing": "N₂, N at 0.5 Å, Ta₃ at 1.0 Å, N₂ at 2.6 Å", "on_the_relaxed_bare_face": "each element's outermost atom lies at a depth of 0.0 Å for N and 0.6 Å for Ta", "note": "The lattice lengths are the unstrained crystal's, and the bare levels the strained film's.", "bare_work_function_eV": 5.17}, "fit": "2 cells of TaN(11-20) on 2 of SrBi₂O₄(100), with [0001] along [001], in 52.4 Å² and 116 atoms; the film is strained by +3.9% and −3.5% in the plane and +0.6% along its normal", "values": {"electron_barrier_eV": null, "hole_barrier_eV": null, "work_of_separation_J_per_m2": null, "shortest_distance_across_A": 3.17, "interface_dipole_eV": null}, "standard_errors": {}, "definitions": {"electron_barrier_eV": "The substrate's conduction edge less the Fermi level.", "hole_barrier_eV": "The Fermi level less the substrate's valence edge.", "work_of_separation_J_per_m2": "The energy to part the interface into two relaxed slabs, with the film still strained.", "shortest_distance_across_A": "The shortest distance between an atom of the substrate and one of the film.", "interface_dipole_eV": "How far joining raises the film's levels against the substrate's, from where a common vacuum level puts them."}, "search": ["SrBi₂O₄ ends, before relaxing and in one cell of its face, in BiO₂, Bi at 0.4 Å, O at 1.9 Å, O at 2.5 Å", "TaN ends, before relaxing and in one cell of its face, in N₂, N at 0.5 Å, Ta₃ at 1.0 Å, N₂ at 2.6 Å"], "other_endings": [], "bonding": "shortest distance across 3.17 Å (N–Bi, the film's atom first); contacts within 1.17 times their covalent radii and 0.7 Å of both atoms' shortest: Ta–Bi 1.9 per nm² at 3.53 Å", "structure": {"cell_A": [[0.0, 6.036, 0.0], [-8.675, 0.0, 0.0], [0.0, 0.0, 44.8]], "symbols": "Bi O O Bi O O Sr Sr O O Bi O O Bi Bi O O Bi O O Sr Sr O O Bi O O Bi Bi O O Bi O O Sr Sr O O Bi O O Bi Bi O O Bi O O Sr Sr O O Bi O O Bi Ta Ta Ta N N N Ta Ta Ta N N N Ta Ta Ta N N N Ta Ta Ta N N N Ta Ta Ta N N N Ta Ta Ta N N N Ta Ta Ta N N N Ta Ta Ta N N N Ta Ta Ta N N N Ta Ta Ta N N N", "substrate_atoms": 56, "positions_from_the_learned_potential_A": [[-2.17, 3.1, 7.19], [-4.33, 3.73, 7.49], [-2.17, 5.21, 7.54], [-4.34, 5.89, 7.62], [-2.17, 2.38, 9.09], [-8.67, 5.84, 9.63], [-4.34, 3.43, 10.25], [-2.17, 0.56, 10.77], [-2.17, 4.19, 11.4], [-4.34, 1.6, 11.94], [-2.17, 4.11, 13.42], [-4.34, 4.8, 13.56], [-2.17, 0.24, 13.57], [-0.0, 0.89, 13.85], [-4.34, 3.79, 16.74], [-2.17, 4.43, 17.03], [-4.34, 5.92, 17.04], [-2.17, 0.56, 17.18], [-0.0, 3.08, 18.66], [-2.16, 0.5, 19.18], [-2.16, 4.14, 19.88], [-4.34, 1.24, 20.35], [-4.37, 4.84, 20.92], [-2.15, 2.3, 21.49], [-0.01, 4.81, 23.01], [-2.17, 5.48, 22.89], [-4.35, 0.92, 22.96], [-2.2, 1.53, 23.38], [-6.51, 3.1, 7.19], [-8.67, 3.73, 7.49], [-6.5, 5.21, 7.54], [-0.0, 5.89, 7.62], [-6.5, 2.38, 9.09], [-4.34, 5.84, 9.63], [-8.67, 3.43, 10.25], [-6.5, 0.56, 10.77], [-6.51, 4.19, 11.4], [-8.67, 1.6, 11.94], [-6.51, 4.11, 13.42], [-8.67, 4.8, 13.56], [-6.51, 0.24, 13.57], [-4.34, 0.89, 13.85], [-8.67, 3.79, 16.74], [-6.51, 4.43, 17.03], [-8.67, 5.92, 17.04], [-6.51, 0.56, 17.18], [-4.34, 3.08, 18.66], [-6.51, 0.5, 19.18], [-6.52, 4.12, 19.87], [-0.0, 1.25, 20.39], [-8.65, 4.87, 20.99], [-6.53, 2.28, 21.54], [-4.34, 4.79, 22.94], [-6.51, 5.45, 23.04], [-8.67, 0.94, 23.13], [-6.48, 1.52, 23.42], [-2.91, 0.04, 37.61], [-5.79, 1.55, 37.25], [-0.04, 1.55, 37.21], [-7.24, 0.05, 37.36], [-4.46, 0.04, 36.38], [-1.39, 0.04, 36.36], [-7.28, 0.04, 34.97], [-1.49, 1.55, 34.78], [-4.39, 1.55, 34.78], [-2.94, 0.04, 34.22], [-0.24, 0.04, 33.81], [-5.63, 0.04, 33.82], [-2.94, 0.05, 32.23], [-5.82, 1.55, 32.2], [-0.05, 1.56, 32.2], [-7.27, 0.04, 31.65], [-4.63, 0.03, 31.16], [-1.24, 0.06, 31.16], [-7.27, 0.05, 29.62], [-1.48, 1.56, 29.58], [-4.39, 1.55, 29.58], [-2.94, 0.04, 29.0], [-0.29, 0.05, 28.56], [-5.58, 0.04, 28.55], [-2.95, 0.05, 26.96], [-5.78, 1.56, 26.89], [-0.09, 1.56, 26.91], [-7.28, 0.05, 26.44], [-4.64, 0.03, 26.03], [-1.24, 0.05, 26.05], [-2.91, 3.06, 37.61], [-5.79, 4.57, 37.25], [-0.04, 4.57, 37.21], [-7.24, 3.06, 37.36], [-4.46, 3.06, 36.38], [-1.39, 3.06, 36.36], [-7.28, 3.06, 34.97], [-1.49, 4.57, 34.78], [-4.39, 4.57, 34.78], [-2.94, 3.06, 34.22], [-0.24, 3.06, 33.81], [-5.63, 3.06, 33.82], [-2.94, 3.06, 32.23], [-5.82, 4.57, 32.2], [-0.05, 4.57, 32.2], [-7.27, 3.06, 31.65], [-4.63, 3.05, 31.16], [-1.24, 3.08, 31.16], [-7.27, 3.06, 29.62], [-1.48, 4.58, 29.58], [-4.39, 4.57, 29.58], [-2.94, 3.06, 29.0], [-0.29, 3.07, 28.56], [-5.58, 3.06, 28.55], [-2.94, 3.06, 26.96], [-5.78, 4.57, 26.89], [-0.1, 4.58, 26.9], [-7.28, 3.07, 26.42], [-4.64, 3.07, 26.03], [-1.24, 3.07, 26.04]], "relaxed_positions_A": [[-2.17, 3.1, 7.19], [-4.33, 3.73, 7.49], [-2.17, 5.21, 7.54], [-4.34, 5.89, 7.62], [-2.17, 2.38, 9.09], [-8.67, 5.84, 9.63], [-4.34, 3.43, 10.25], [-2.17, 0.56, 10.77], [-2.17, 4.19, 11.4], [-4.34, 1.6, 11.94], [-2.17, 4.11, 13.42], [-4.34, 4.8, 13.56], [-2.17, 0.24, 13.57], [0.0, 0.89, 13.85], [-4.34, 3.79, 16.74], [-2.17, 4.43, 17.03], [-4.34, 5.92, 17.04], [-2.17, 0.56, 17.18], [0.0, 3.08, 18.66], [-2.16, 0.5, 19.19], [-2.16, 4.13, 19.83], [-4.34, 1.23, 20.33], [-4.36, 4.83, 20.9], [-2.14, 2.31, 21.52], [-0.02, 4.8, 22.99], [-2.17, 5.46, 22.89], [-4.35, 0.9, 22.94], [-2.21, 1.5, 23.38], [-6.51, 3.1, 7.19], [-8.67, 3.73, 7.49], [-6.5, 5.21, 7.54], [-0.0, 5.89, 7.62], [-6.5, 2.38, 9.09], [-4.34, 5.84, 9.63], [-8.67, 3.43, 10.25], [-6.5, 0.56, 10.77], [-6.51, 4.19, 11.4], [-8.67, 1.6, 11.94], [-6.51, 4.11, 13.42], [-8.67, 4.8, 13.56], [-6.51, 0.24, 13.57], [-4.34, 0.89, 13.85], [-8.67, 3.79, 16.74], [-6.51, 4.43, 17.03], [-8.67, 5.92, 17.04], [-6.51, 0.56, 17.18], [-4.34, 3.08, 18.66], [-6.51, 0.5, 19.19], [-6.52, 4.11, 19.82], [-0.0, 1.25, 20.37], [-8.65, 4.87, 20.98], [-6.53, 2.29, 21.54], [-4.33, 4.76, 22.91], [-6.51, 5.43, 23.05], [-8.67, 0.93, 23.16], [-6.46, 1.49, 23.41], [-2.91, 0.05, 37.6], [-5.79, 1.56, 37.24], [-0.03, 1.56, 37.2], [-7.24, 0.06, 37.35], [-4.46, 0.05, 36.37], [-1.39, 0.05, 36.35], [-7.28, 0.05, 34.97], [-1.48, 1.56, 34.77], [-4.38, 1.56, 34.78], [-2.94, 0.05, 34.22], [-0.24, 0.05, 33.8], [-5.63, 0.05, 33.81], [-2.94, 0.06, 32.23], [-5.82, 1.56, 32.19], [-0.05, 1.57, 32.19], [-7.27, 0.06, 31.65], [-4.63, 0.04, 31.15], [-1.24, 0.07, 31.15], [-7.27, 0.05, 29.6], [-1.47, 1.57, 29.59], [-4.39, 1.56, 29.58], [-2.93, 0.06, 29.05], [-0.3, 0.06, 28.57], [-5.57, 0.05, 28.56], [-2.94, 0.06, 27.0], [-5.77, 1.56, 26.87], [-0.1, 1.57, 26.9], [-7.28, 0.06, 26.44], [-4.61, 0.04, 26.02], [-1.26, 0.06, 26.05], [-2.91, 3.07, 37.6], [-5.79, 4.58, 37.24], [-0.03, 4.58, 37.2], [-7.24, 3.07, 37.35], [-4.46, 3.07, 36.37], [-1.39, 3.07, 36.35], [-7.28, 3.07, 34.97], [-1.48, 4.58, 34.77], [-4.38, 4.58, 34.78], [-2.94, 3.07, 34.22], [-0.24, 3.07, 33.8], [-5.63, 3.07, 33.81], [-2.94, 3.07, 32.23], [-5.82, 4.58, 32.19], [-0.05, 4.58, 32.19], [-7.27, 3.07, 31.65], [-4.63, 3.06, 31.15], [-1.24, 3.09, 31.15], [-7.27, 3.08, 29.6], [-1.48, 4.59, 29.59], [-4.39, 4.58, 29.59], [-2.93, 3.07, 29.04], [-0.3, 3.08, 28.57], [-5.57, 3.07, 28.56], [-2.94, 3.07, 27.0], [-5.78, 4.58, 26.89], [-0.09, 4.59, 26.9], [-7.28, 3.09, 26.44], [-4.61, 3.08, 26.03], [-1.25, 3.07, 26.05]], "largest_force_eV_per_A": 0.053}, "notes_on_the_results": {"warnings": ["Alone, the slab of TaN has rearranged, moving an atom of Ta by 1.5 Å. Its bare levels are that slab's, and the work is measured against it.", "The joined cell is the search's own, and wasn't started again from the lower bare film, so it may not be the lowest. A lower one would have a higher work, and could have another line-up and dipole.", "The comparison with measurements had each search's own bare slabs and joined cell, so it doesn't test a work that is found this way.", "The comparison with measurements had no search of the whole zone, and took every spin–orbit shift from r²SCAN, so it doesn't test how the edges of SrBi₂O₄ are found here."], "why_null": "Values of work_of_separation_J_per_m2, electron_barrier_eV, hole_barrier_eV and interface_dipole_eV that aren't known to be sound are left out."}, "run_times": ["structure search with the learned potential PET-MAD and D3 (116 atoms): 286 s on 16 vCPUs (AMD EPYC).", "r²SCAN+rVV10 potentials and edges of a bulk crystal in our DFT code (14 atoms): 9 s on 16 vCPUs (AMD EPYC).", "HSE06 band edges of a bulk crystal in our DFT code (14 atoms): 13 s on 16 vCPUs (AMD EPYC).", "r²SCAN+rVV10 relaxation of a slab in our DFT code, 3 runs (56 to 116 atoms): 56 to 484 s each on 16 vCPUs (AMD EPYC, Intel Xeon).", "r²SCAN+rVV10 single point of a slab in our DFT code, 3 runs (56 to 116 atoms): 60 to 255 s each on 16 vCPUs (AMD EPYC).", "r²SCAN+rVV10 relaxation of the film that starts from the table's slab in our DFT code (60 atoms): 94 s on 16 vCPUs (Intel Xeon).", "r²SCAN+rVV10 single point of the film that starts from the table's slab in our DFT code (60 atoms): 49 s on 16 vCPUs (Intel Xeon).", "HSE06 band edges of SrBi₂O₄, at listed points and over the zone, in our DFT code (14 atoms): 15 s on 16 vCPUs (AMD EPYC).", "HSE06 band edges of SrBi₂O₄ over the zone, without and with spin–orbit coupling, each started from r²SCAN, in our DFT code (14 atoms): 300 s on 16 vCPUs (Intel Xeon)."]}